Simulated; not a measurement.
{"reaction": "Rh(CH2CHCH2)(CO)2 + Si2H6 → Rh(SiH3)(CO)2 + SiH3CH2CHCH2", "what": "Silylation in the gas: CH2CHCH2 on Rh changes places with SiH3 on the Si of Si2H6.", "abbreviations": {"CH2CHCH2": "allyl"}, "about": "One reaction of two uncharged molecules in the gas. The first is a precursor for atomic layer or chemical vapour deposition, a fragment of one or the product of its earlier exchanges, and the other a co-reactant, etchant, by-product or radical that it may meet. Such reactions run where doses overlap, and are only analogues of those on a surface. The reaction was listed by rule, so the same pair may react faster in another way, and its molecules may never have been made. Each is taken as a monomer, though some, such as BH3 and many of Al's, dimerise. Formulas show which atoms are joined, and no multiple bonds.", "method": {"program": "PySCF 2.15.1, in Gaussian basis sets with density fitting. Elements beyond Kr have scalar-relativistic core potentials, and lighter ones no relativity.", "search": "The learned potential OrbMol-v2 searched each molecule's shapes, conformers and spins. It sought the path from random guesses with the bonds half made, and by drawing the free molecules together, and followed each saddle down on both sides. Isomers of one complex are taken to interconvert freely.", "structures": "The lowest few forms of each molecule and the lowest path's saddles were relaxed in ωB97X-D3(BJ), in def2-TZVP with def2-SVP on C and H. So were that path's intermediates, and the reactants' complex and the deepest one where the potential binds them by over 34 kJ/mol, in one whole spin. That functional also gave the harmonic vibrations (by finite differences), the dipoles, the Mayer bond orders and the Hirshfeld charges, whose free atoms are spherical, spin-restricted Hartree–Fock ones.", "energies": "Single points on those structures in def2-TZVPD, with no counterpoise correction. ωB97M-V is the main method, and each molecule has the spin that is lowest in it. Open shells are unrestricted, and so is a singlet saddle, pair's complex or molecule with a partly filled d shell, where ωB97X-D3(BJ) finds that lower. Those states were tested for stability only in that functional, from which the others start. The d⁰ molecules of Cr, Ru and Os were tested too, unless a doubt says otherwise, but are taken as open shells only where all four functionals prefer that by 8 kJ/mol or more, since exact exchange favours it. Other singlet molecules are restricted and untested. r²SCAN has no exact exchange, and usually puts barriers too low. Spin–orbit coupling is left out, but for the levels of free O, OH and halogen atoms, which are from separate first-order PBE0 runs in our DFT code.", "CCSD(T)": "On restricted Hartree–Fock orbitals with a frozen core, in def2-TZVPP, plus MP2's change on going to def2-QZVPP. It isn't extrapolated to a complete basis. Transition metals' outer s and p shells, and the d shells of Ga to Br and In to I, are correlated in these valence bases with no counterpoise correction, which overbinds their saddles and complexes (by up to 26 kJ/mol, or 39%, in a few tests in MP2).", "thermal_terms": "Ideal gases at 1 bar, of rigid rotors with unscaled harmonic vibrations, each in one conformer. The entropy of modes under about 100 cm⁻¹ is damped by Grimme's formula. All the methods share these terms.", "rates": "Transition-state theory from the free reactants over each saddle, with Eckart's tunnelling. That is in series with their meeting, as hard spheres 5 Å across, and with the products' parting, by detailed balance with such a meeting (or for a single product, with its falling apart at kT/h). They're forward rates, in the limit of high pressure, with any complex in a steady state. An error of 10 kJ/mol changes one eightfold at 300 °C. The shared entropies' error can be tenfold too, and isn't in the spread."}, "known_errors": ["Against measurements on small molecules, ωB97M-V missed three of our five marks. Its reaction enthalpies are off by 7 kJ/mol on average (8%) in 27 cases with no transition metal, which passed, and by 20 (24%) in 14 with one, which missed. Its 16 rates of abstraction are off threefold on average, which passed. Its 12 other rates are off twentyfold, and their changes between like cases by 106%, which missed. The worst are its only two of transition metals: Ti(NMe2)4 with NH3 is ten million times too slow, for no known reason, and Fe(CO)4 with H2, which changes spin, 20,000 times too fast. Its 20 activation energies are off by 7 kJ/mol (42%), which missed. In that order CCSD(T), which lacks that Ti case, is off by 6%, 16%, elevenfold, eightfold and 21%. Four more cases have no calculated rate. Nearly all the rates are of silanes and germanes, and none is of Mo, W, Ru, Rh or Ir, nor of an exchange between centres, a silylation, an addition to an oxo or a transfer of O.", "In 47 random cases with a rate, most of them small, a separate search from other random starts gave one over ten times higher in 1 (2%), by 300,000 times, and over ten times lower in 2.", "DFT refines only the potential's lowest saddle for a stage, unless that fails. "], "molecules": {"Rh(CH2CHCH2)(CO)2": {"spin": "singlet", "reacting_bonds": ["Rh–C 2.17 Å, order 0.55; summed over that group's 3 donor atoms, 1.51"], "charges_e": ["Rh +0.16"], "dipole_D": 2.03, "symmetry_number": 1}, "Si2H6": {"spin": "singlet", "reacting_bonds": ["Si–Si 2.33 Å, order 0.95"], "charges_e": ["Si +0.20"], "dipole_D": 0.0, "symmetry_number": 6}, "Rh(SiH3)(CO)2": {"spin": "singlet", "reacting_bonds": ["Rh–Si 2.29 Å, order 1.06"], "charges_e": ["Rh +0.07"], "dipole_D": 2.26, "symmetry_number": 2}, "SiH3CH2CHCH2": {"spin": "singlet", "reacting_bonds": ["Si–C 1.88 Å, order 1.03"], "charges_e": ["Si +0.31"], "dipole_D": 0.57, "symmetry_number": 1}}, "reaction_enthalpy_at_298_K_kJ_mol": {"ωB97M-V": 52.2, "PW6B95-D3(BJ)": 56.6, "PBE0-D3(BJ)": 63.7, "r²SCAN-D4": 72.2, "CCSD(T)": 63.8, "range": "20.0 kJ/mol, 32% of their mean size", "signs": "agree"}, "of_which_zero_point_kJ_mol": -0.1, "reaction_entropy_at_298_K_J_mol_K": 40.6, "ωB97M-V_reaction_free_energy_at_1_bar_kJ_mol": {"100 °C": 37.4, "200 °C": 34.0, "300 °C": 30.8, "400 °C": 27.6}, "paths": [{"whole_spin": "singlet", "tries": 128, "path": "The lowest found. A lower one may exist.", "stages": [{"saddle_between": "the reactants' complex and an intermediate that of the reacting bonds has only the old Rh–C and the new Rh–Si, by descents on the potential, whose saddle is like this one", "imaginary_mode_cm-1": "162i", "enthalpy_over_the_free_reactants_at_298_K_kJ_mol": {"ωB97M-V": 27.6, "PW6B95-D3(BJ)": 25.6, "PBE0-D3(BJ)": 24.6, "r²SCAN-D4": 25.9, "range": "3.0 kJ/mol, 12% of their mean size", "signs": "agree"}, "of_which_zero_point_kJ_mol": 7.0, "entropy_at_298_K_J_mol_K": -173.8, "parting": ["Rh–C 2.14 Å, order 0.49; summed over that group's 3 donor atoms, 1.80", "Si–Si 2.38 Å, order 0.86"], "forming": ["Rh–Si 2.82 Å, order 0.22", "Si–C 3.32 Å, order 0.00"], "other_bonds_between_the_two": ["Rh–Si 2.90 Å, order 0.19"], "charge_on_the_first_reactants_atoms_e": 0.12, "structure_Å": "Rh 0.00 0.00 0.00; C 1.40 -1.63 0.33; H 2.10 -1.23 1.06; H 1.03 -2.63 0.53; C 1.48 -1.17 -1.01; H 1.07 -1.77 -1.83; C 1.80 0.19 -1.21; H 1.73 0.62 -2.21; H 2.56 0.65 -0.57; C -0.99 1.38 -0.90; O -1.55 2.18 -1.48; C -1.52 -0.96 0.65; O -2.41 -1.60 0.96; Si 0.03 0.61 2.76; H 0.70 1.12 4.00; H 0.20 -0.86 2.86; H -1.40 0.99 2.88; Si 1.35 2.11 1.46; H 1.15 2.71 0.13; H 2.75 1.64 1.57; H 1.17 3.24 2.42"}, {"saddle_between": "an intermediate that of the reacting bonds has only the old Rh–C and the new Rh–Si and the products' complex, by descents in DFT", "imaginary_mode_cm-1": "186i", "enthalpy_over_the_free_reactants_at_298_K_kJ_mol": {"ωB97M-V": 15.0, "PW6B95-D3(BJ)": 22.2, "PBE0-D3(BJ)": 15.7, "r²SCAN-D4": 13.4, "range": "8.8 kJ/mol, 53% of their mean size", "signs": "agree"}, "of_which_zero_point_kJ_mol": 9.8, "entropy_at_298_K_J_mol_K": -178.5, "parting": ["Rh–C 2.20 Å, order 0.43; summed over that group's 3 donor atoms, 1.28", "Si–Si 3.19 Å, order 0.06"], "forming": ["Rh–Si 2.36 Å, order 0.77", "Si–C 2.25 Å, order 0.55"], "other_bonds_between_the_two": ["Rh–Si 2.47 Å, order 0.58", "C–Si 2.78 Å, order 0.13"], "charge_on_the_first_reactants_atoms_e": 0.16, "structure_Å": "Rh 0.00 0.00 0.00; C -1.07 -1.82 1.06; H -1.34 -1.59 2.10; H -1.69 -2.63 0.65; C 0.36 -2.02 0.80; H 0.62 -2.72 0.00; C 1.38 -1.31 1.41; H 2.41 -1.49 1.11; H 1.22 -0.81 2.37; C 0.12 1.33 1.35; O 0.19 2.15 2.15; C 0.46 -0.58 -1.77; O 0.75 -0.92 -2.82; Si -2.45 -0.26 0.21; H -3.49 -1.28 0.54; H -2.75 0.86 1.14; H -2.83 0.11 -1.19; Si -0.62 1.92 -1.23; H -1.06 1.57 -2.61; H -1.74 2.64 -0.58; H 0.50 2.89 -1.38"}], "lowest_complexes_found": [{"what": "an intermediate that of the reacting bonds has only the old Rh–C and the new Rh–Si", "enthalpy_over_the_free_reactants_at_298_K_kJ_mol": {"ωB97M-V": -69.7, "PW6B95-D3(BJ)": -53.5, "PBE0-D3(BJ)": -60.3, "r²SCAN-D4": -60.9, "range": "16.2 kJ/mol, 27% of their mean size", "signs": "agree"}, "entropy_at_298_K_J_mol_K": -175.2, "parting": ["Rh–C 2.16 Å, order 0.65; summed over that group's 3 donor atoms, 1.61", "Si–Si 2.93 Å, order 0.17"], "forming": ["Rh–Si 2.37 Å, order 0.78", "Si–C 3.22 Å, order 0.00"], "other_bonds_between_the_two": ["Rh–Si 2.38 Å, order 0.77"], "charge_on_the_first_reactants_atoms_e": 0.25}]}], "rates": {"°C": [100, 200, 300, 400], "log10_rate_constant_cm3_per_molecule_and_s": {"ωB97M-V": [-19.4, -18.5, -17.8, -17.4], "PW6B95-D3(BJ)": [-19.3, -18.5, -17.9, -17.4], "PBE0-D3(BJ)": [-19.0, -18.2, -17.6, -17.2], "r²SCAN-D4": [-19.2, -18.3, -17.7, -17.3], "range": [0.4, 0.3, 0.3, 0.2]}, "ωB97M-V_log10_chance_per_collision": [-9.9, -9.0, -8.4, -8.0], "ωB97M-V_limited_at_300_°C_by": "a saddle", "ωB97M-V_tunnelling_factor_at_the_highest_saddle": [1.0, 1.0, 1.0, 1.0]}, "run_times": ["search over shapes, conformers and spins, with the learned potential OrbMol-v2, 4 runs (8 to 13 atoms): 16 to 55 s each on 4 vCPUs (AMD EPYC, Intel Xeon).", "ωB97X-D3(BJ) relaxations and vibrations, and single points in four functionals, in PySCF, 2 runs (9 to 13 atoms): 368 to 844 s each on 8 vCPUs (AMD EPYC, Intel Xeon).", "ωB97X-D3(BJ) relaxations and vibrations, and single points in four functionals, in PySCF, 2 runs (8 to 12 atoms): 60 to 223 s each on 4 vCPUs (AMD EPYC, Intel Xeon).", "search for a reaction's path, with the learned potential OrbMol-v2, 2 runs (21 atoms): 687 to 821 s each on 16 vCPUs (AMD EPYC).", "ωB97X-D3(BJ) saddle search and vibrations, and single points in four functionals, in PySCF, 2 runs (21 atoms): 1,560 to 5,390 s each on 16 vCPUs (Intel Xeon).", "ωB97X-D3(BJ) relaxation of a complex, its vibrations, and single points in four functionals, in PySCF (21 atoms): 1,748 s on 16 vCPUs (AMD EPYC).", "CCSD(T) in a triple-zeta basis, and MP2 in that and a quadruple-zeta one, in PySCF, 2 runs (9 to 13 atoms): 898 to 2,794 s each on 16 vCPUs (AMD EPYC, Intel Xeon).", "CCSD(T) in a triple-zeta basis, and MP2 in that and a quadruple-zeta one, in PySCF (8 atoms): 59 s on 4 vCPUs (AMD EPYC).", "CCSD(T) in a triple-zeta basis, and MP2 in that and a quadruple-zeta one, in PySCF (12 atoms): 267 s on 8 vCPUs (AMD EPYC)."]}